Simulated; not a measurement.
{"material": "amorphous Ge₃₀Se₇₀", "family": "chalcogenide glasses", "design": {"Ge": 30, "As": 0, "Sb": 0, "Si": 0, "Ga": 0, "chalcogens": {"Se": 100}}, "nominal_atomic_percent": {"Ge": 30, "Se": 70.0}, "method": "One small cell of this glass, which a learned potential quenched from the melt. r²SCAN-D3 in the DFT code relaxed the atoms without spin, in a cell whose volume the potential had set, and HSE06 was run on the result. A gap lies between a cell's highest filled and lowest empty levels at Γ. The gap without tail states leaves about four orbitals per hundred atoms out of each band. The formation energy is from the elements' crystals, with no correction. The quench is many orders of magnitude faster than any real melt's, and the glass has no hydrogen or pores, so a deposited film may be denser or lighter. This composition may crystallise or unmix when it is really melted. In tests r²SCAN-D3 lowered the potential's resting cells by 20 to 75 meV/atom, so the potential's structures are approximate.", "check_against_measurements": "None of these values has been checked against measurements.", "atoms_in_the_cell": {"Ge": 24, "Se": 56}, "shows_crystalline_order": false, "formation_energy_ev_per_atom": -0.178, "r2scan_gap_ev": 1.043, "r2scan_gap_without_tail_states_ev": 1.792, "hse06_gap_ev": 1.517, "hse06_gap_without_tail_states_ev": 2.381, "relaxation": {"converged": true, "steps": 10, "energy_change_ev": -1.202, "largest_force_left_ev_per_angstrom": 0.055}, "structure_from_the_learned_potential": {"cubic_cell_side_angstrom": 13.798, "positions_angstrom": {"Ge": [[2.411, 10.272, 0.63], [6.016, 12.404, 7.44], [7.98, 4.02, 9.386], [2.47, 6.956, 2.14], [4.071, 1.413, 13.493], [13.086, 10.327, 9.837], [13.084, 2.916, 6.255], [12.449, 13.293, 10.376], [4.668, 9.078, 7.387], [3.2, 4.748, 13.363], [5.353, 0.604, 4.556], [5.248, 7.728, 0.283], [0.728, 5.185, 7.628], [0.534, 9.278, 3.737], [6.982, 6.484, 7.764], [11.415, 1.855, 3.396], [1.432, 8.021, 8.615], [10.921, 9.329, 2.994], [6.638, 0.132, 1.778], [11.546, 0.944, 13.609], [9.541, 1.597, 10.518], [7.484, 9.705, 9.251], [8.324, 9.31, 0.65], [0.755, 13.529, 13.63]], "Se": [[5.863, 10.56, 5.967], [8.993, 13.383, 1.834], [1.572, 11.167, 2.658], [13.097, 3.552, 8.549], [13.377, 10.511, 5.536], [9.585, 0.403, 3.95], [0.9, 8.841, 10.765], [4.812, 6.743, 2.368], [7.271, 1.799, 9.786], [8.461, 8.336, 7.581], [5.106, 6.942, 6.386], [7.557, 7.162, 0.036], [1.723, 4.811, 1.474], [13.322, 1.233, 11.885], [2.106, 7.641, 4.393], [12.646, 7.745, 3.046], [7.743, 12.048, 9.014], [5.373, 12.476, 3.178], [2.003, 3.602, 11.631], [6.9, 0.508, 6.331], [1.351, 8.182, 0.407], [8.182, 4.552, 7.08], [6.187, 2.141, 2.959], [5.133, 3.511, 0.098], [8.866, 9.302, 11.132], [13.537, 0.787, 3.748], [3.995, 6.757, 12.305], [0.318, 12.329, 9.005], [11.337, 2.842, 1.218], [1.193, 4.158, 5.548], [11.587, 9.313, 8.416], [10.848, 0.447, 8.904], [4.779, 10.077, 0.493], [12.538, 12.917, 0.956], [3.249, 1.645, 11.264], [2.83, 12.866, 6.341], [9.476, 0.394, 12.567], [5.215, 9.166, 9.7], [1.848, 11.721, 12.568], [2.37, 9.723, 7.257], [11.788, 11.348, 11.558], [2.284, 0.946, 1.226], [7.432, 9.852, 2.781], [8.932, 8.421, 3.935], [11.199, 3.607, 4.999], [10.647, 9.722, 0.674], [5.856, 13.658, 13.354], [11.517, 11.273, 4.277], [7.701, 10.723, 12.62], [3.2, 1.177, 5.34], [13.286, 7.244, 7.479], [6.546, 5.789, 10.014], [13.237, 0.57, 6.095], [3.946, 13.021, 8.424], [10.03, 3.92, 10.588], [2.583, 5.957, 8.874]]}}, "structure_relaxed_by_dft": {"cubic_cell_side_angstrom": 13.798, "positions_angstrom": {"Ge": [[2.457, 10.408, 0.679], [6.188, 12.296, 7.45], [7.958, 3.997, 9.294], [2.413, 7.049, 2.113], [4.006, 1.533, 13.42], [12.952, 10.491, 9.858], [13.231, 2.747, 6.297], [12.553, 13.344, 10.534], [4.666, 9.018, 7.429], [3.148, 4.863, 13.321], [5.348, 0.513, 4.553], [5.17, 7.821, 0.1], [0.662, 5.231, 7.503], [0.438, 9.279, 3.802], [6.982, 6.431, 7.765], [11.464, 1.669, 3.454], [1.2, 7.994, 8.624], [10.825, 9.001, 2.969], [6.553, 0.102, 1.783], [11.597, 1.03, 13.752], [9.673, 1.796, 10.571], [7.652, 9.602, 9.326], [8.227, 9.333, 0.591], [0.808, 13.57, 13.714]], "Se": [[5.839, 10.463, 5.995], [8.887, 13.169, 1.828], [1.529, 11.191, 2.734], [13.251, 3.464, 8.538], [13.025, 10.362, 5.537], [9.474, 0.42, 3.842], [0.674, 8.874, 10.736], [4.761, 6.857, 2.186], [7.449, 1.726, 9.755], [8.674, 8.085, 7.833], [5.128, 6.93, 6.389], [7.427, 7.266, 13.533], [1.541, 5.0, 1.29], [13.416, 1.278, 12.077], [2.129, 7.717, 4.371], [12.689, 7.608, 3.095], [8.0, 11.9, 8.886], [5.198, 12.44, 3.084], [1.863, 3.65, 11.726], [7.029, 0.299, 6.191], [1.371, 8.351, 0.41], [8.063, 4.487, 6.956], [6.221, 2.096, 3.002], [5.011, 3.597, 0.153], [9.093, 9.542, 11.189], [13.46, 0.403, 3.828], [3.898, 6.784, 12.174], [0.478, 12.474, 9.24], [11.604, 2.886, 1.397], [1.122, 4.16, 5.412], [11.488, 9.875, 8.281], [11.064, 0.614, 9.06], [4.792, 10.193, 0.116], [12.596, 12.966, 1.06], [3.213, 1.807, 11.191], [2.972, 12.921, 6.553], [9.506, 0.753, 12.695], [5.329, 9.156, 9.716], [1.924, 11.844, 12.594], [2.369, 9.633, 7.288], [11.854, 11.499, 11.763], [2.223, 1.15, 1.207], [7.479, 9.681, 2.843], [8.813, 7.926, 3.645], [11.16, 3.23, 5.187], [10.583, 9.45, 0.658], [5.84, 0.029, 13.305], [11.35, 11.077, 4.051], [7.807, 10.908, 12.628], [3.292, 1.193, 5.491], [13.131, 7.196, 7.413], [6.418, 5.65, 9.946], [13.445, 0.422, 6.181], [4.185, 12.924, 8.554], [10.004, 4.134, 10.51], [2.451, 6.013, 8.861]]}}, "run_times": ["a learned potential's quench at 0.5 K/ps in LAMMPS, 4 melts to a run, 4 runs (400 atoms): 4,397 to 7,446 s each on 4 vCPUs (AMD EPYC).", "a learned potential's quench of 6 small cells in LAMMPS (80 atoms): 200 s on 4 vCPUs (AMD EPYC).", "r²SCAN-D3 relaxation, 6 runs (80 atoms): 213 to 434 s each on 16 vCPUs (Intel Xeon).", "r²SCAN-D3 single point, 6 runs (80 atoms): 15 to 39 s each on 16 vCPUs (Intel Xeon).", "HSE06 single point, 6 runs (80 atoms): 63 to 118 s each on 16 vCPUs (Intel Xeon)."]}